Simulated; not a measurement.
{"property": "ideal biaxial strength", "host": "TiAl", "host_structure": "L1₀", "load": "biaxial tension in (0 0 1)", "series": ["Ideal strengths of L1₀ TiAl", "The ideal strength of L1₀ crystals in biaxial tension in (0 0 1)"], "definition": "The crystal is stretched equally along x and y, in (0 0 1), as in a strained film. It is free along the normal, and its atoms relax. The stress is the mean of xx and yy. The x axis is along [1 0 0]. The ideal strength is the first peak of the true stress against the engineering strain, along a path that keeps the cell's periodicity and the symmetry that the load leaves. It is an upper bound for a crystal with no defects, and real ones usually fail far below it.", "method": "r²SCAN, PBEsol and RPBE each relaxed the crystal and followed its own path, in VASP 6.6.1 (a patched build), in a cell of 2 atoms with 4,500 k-points and Methfessel–Paxton smearing of 0.2 eV. All values are from plane waves to 600 eV and the PAW datasets Ti_sv_GW and Al. Stresses were corrected for the basis's Pulay stress. An optimiser of ours relaxed whatever the load's symmetry leaves free, until what was left should change the stress by about 1% or 0.02 GPa, though a point, even the peak, can be some 6% high where the crystal is about to give way. The highest point was then nudged, within that symmetry, and relaxed again more tightly. A fall of under 2% or 0.12 GPa isn't counted as a peak. The peak is the highest calculated point, so its strain can be off by half a step, and its stress can be about 2% low. The runs had no spin. r²SCAN's path was tested near its highest stress, and further back if it was unstable there. The test took the phonons by finite displacements (Phonopy), at the 16 wavevectors of a supercell of 32 atoms with 108 k-points, and long waves in every direction from the elastic constants under that stress. It misses instabilities at other wavevectors, and any that has healed by that strain. Wavevectors are in the conventional cell's reciprocal vectors. There is no spin–orbit coupling, zero-point motion or temperature.", "known_errors": "Values of this sort haven't been checked against measurements. In a sample of cases, a finer k-mesh with less smearing moved most peaks by under 1%, but several metals' by up to 7%. Where a curve pauses, the mesh can also decide whether that pause counts as the first peak, and so change the value severalfold. Single points in a second code, our DFT code, on the same structures gave most peak stresses within 2%, and all over 1 GPa within 6%. A metal's first slope is less certain than its peak. ", "doubts": ["Some of these results are doubtful; see the notes after them."], "peak_stress_GPa": {"r2SCAN": 9.12, "PBEsol": 9.01, "RPBE": 8.47}, "agreement": "The methods span 0.65 GPa, or 7% of their mean size.", "strain_at_the_peak_percent": {"r2SCAN": 8.0, "PBEsol": 9.0, "RPBE": 9.0}, "how_the_path_ends": {"r2SCAN, PBEsol and RPBE": "The stress passes through a smooth peak."}, "earlier_instability": "In r²SCAN the path becomes unstable at about 6.7% strain and 8.35 GPa, which is 92% of its highest stress, by a soft phonon at q = (0.5, 0.5, 0.5). Beyond that the crystal would leave this path. It may fail there, or turn into a less symmetric form that carries more, which wasn't followed.", "peak_stress_over_modulus_under_this_load_r2SCAN": 0.047, "unstrained_crystal": {"space_group": "P4/mmm (123)", "conventional_cell_to_which_the_indices_refer": {"r2SCAN": {"a_ang": 3.975, "c_ang": 4.062}, "PBEsol": {"a_ang": 3.955, "c_ang": 4.04}, "RPBE": {"a_ang": 4.024, "c_ang": 4.104}}, "modulus_under_this_load_from_the_elastic_constants_r2SCAN_GPa": 195, "the_same_from_a_parabola_through_the_path's_first_three_points_r2SCAN_GPa": 197, "structure_r2SCAN": {"cell_ang": [[1.988, -1.988, 0.0], [1.988, 1.988, 0.0], [0.0, 0.0, 4.062]], "atoms_ang": ["Ti 0.000 0.000 0.000", "Al 1.988 0.000 2.031"]}}, "path_r2SCAN": {"columns": ["strain_percent", "stress_GPa", "energy_meV_per_atom", "volume_change_percent", "strain_along_z_percent", "the_Ti–Ti_bond_that_stretches_most_ang"], "rows": ["0.0 | 0.0 | 0.0 | 0.0 | 0.0 | 2.811", "0.8 | 1.51 | 1.3 | 0.8 | -0.8 | 2.833", "2.0 | 3.53 | 7.4 | 2.0 | -2.0 | 2.867", "4.0 | 5.96 | 26.6 | 3.4 | -4.4 | 2.923", "6.0 | 7.93 | 54.3 | 4.6 | -6.9 | 2.98", "8.0 | 9.12 | 88.2 | 5.4 | -9.6 | 3.036", "9.0 | 8.98 | 105.9 | 5.3 | -11.3 | 3.064", "10.0 | 7.55 | 121.8 | 4.2 | -13.9 | 3.092"]}, "tests_of_stability_r2SCAN": {"columns": ["strain_percent", "lowest_phonon", "stiffness_of_the_softest_long_wave_GPa"], "rows": ["4.0 | 3.49 THz at q = (0.5, 0.5, 0.5) | 31.2", "6.0 | 1.88 THz at q = (0.5, 0.5, 0.5) | 24.5", "8.0 | 2.55i THz at q = (0.5, 0.5, 0.5) | 10.3"]}, "path_PBEsol_strain_percent_and_stress_GPa": "0.0 0.0; 0.8 1.34; 2.0 3.06; 4.0 5.48; 6.0 7.51; 8.0 8.91; 9.0 9.01; 9.5 8.87; 10.0 8.47", "path_RPBE_strain_percent_and_stress_GPa": "0.0 0.0; 0.8 1.33; 2.0 3.1; 4.0 5.29; 6.0 7.12; 8.0 8.36; 9.0 8.47; 9.5 8.31; 10.0 7.92", "at_the_highest_stress_r2SCAN": {"space_group": "P4/mmm (123)", "stresses_xx_yy_zz_yz_xz_xy_GPa_tension_positive": [9.12, 9.12, 0.0, 0.0, 0.0, 0.0], "bonds_in_the_cell_with_their_lengths_unstrained_and_here_ang": ["2 Ti–Ti: 2.81 to 3.04", "2 Al–Al: 2.81 to 3.04", "8 Ti–Al: 2.84 to 2.82"], "structure": {"cell_ang": [[2.147, -2.147, 0.0], [2.147, 2.147, 0.0], [0.0, 0.0, 3.672]], "atoms_ang": ["Ti 0.000 0.000 0.000", "Al 2.147 0.000 1.836"]}}, "notes_on_the_results": {"doubts": ["At the highest stress, r²SCAN has a state with moments of up to 0.41 μB that is 2.9 meV an atom lower. On the same structure its stress is about 8.49 GPa, against 9.12 without spin."]}, "run_times": ["r²SCAN relaxation of the crystal, in VASP (2 atoms): 382 s on 16 vCPUs (AMD EPYC).", "r²SCAN relaxations along the path, in VASP (2 atoms): 783 s on 16 vCPUs (AMD EPYC).", "r²SCAN single point at the peak, and a trial of moments, in VASP (2 atoms): 71 s on 16 vCPUs (AMD EPYC).", "r²SCAN phonons and stiffness of the unstrained crystal, in VASP (32 atoms): 2,165 s on 32 vCPUs (AMD EPYC).", "r²SCAN phonons and stiffness of the strained crystal, in VASP, 3 runs (32 atoms): 1,907 to 2,603 s each on 32 vCPUs (AMD EPYC, Intel Xeon).", "PBEsol relaxation of the crystal, in VASP (2 atoms): 45 s on 16 vCPUs (AMD EPYC).", "PBEsol relaxations along the path, in VASP (2 atoms): 399 s on 16 vCPUs (AMD EPYC).", "RPBE relaxation of the crystal, in VASP (2 atoms): 51 s on 16 vCPUs (AMD EPYC).", "RPBE relaxations along the path, in VASP (2 atoms): 247 s on 16 vCPUs (AMD EPYC)."]}